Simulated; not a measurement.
{"property": "cleavage", "host": "AlSb", "host_structure": "zinc-blende", "plane": "(1 1 0)", "series": ["The cleavage of zinc-blende AlSb", "The cleavage of zinc-blende crystals on (1 1 0)"], "definition": "The work of separation is the energy to part the crystal at a cut, per unit area, and so is the sum of the two new faces' energies. The rigid one moves the two sides apart with no atom relaxed, and the traction is its slope with the opening. The cut is the one with the lowest relaxed work that was found in the plane's own cell, and the lowest work also counts any wider cell that was searched. Griffith's toughness is the stress intensity at which a sharp mode-I crack on this plane releases the lowest work, by anisotropic elasticity in plane strain. It is given as a range over the directions of the crack's front. It leaves out lattice trapping and plastic flow, so a ductile metal's real toughness is far higher. The z axis is the plane's normal, so a slab's upper face is (1 1 0).", "method": "r²SCAN in VASP 6.6.1 (a patched build), on 18 atoms that are 19.7 Å thick, in a cell of 4.37 × 6.18 Å, with about 12.5 Å of vacuum once they're apart. The learned potential PET-MAD ranked 2 cuts of the plane's own cell, and searched the lowest for other forms, in 34 relaxations from shakes and bursts of heat. It searched 3 doubled cells and the 2×2 one likewise, for reconstructions and stepped cuts, in 1565 more. r²SCAN then relaxed the starts that are listed, and every value and structure here is DFT's. No atom was added or removed, and a reconstruction of a longer period would be missed. Proposed forms in which a layer peels off were left out, since in a metastable crystal they begin another phase. So were clean faces on which the search's heat or hard shakes had put an atom on another element's site, or sunk one metal below another, which takes diffusion. The slab's middle, with 6 of its atoms, was held as in the crystal. The rest was relaxed on 18 k-points, and the energy is on 48 k-points, with Gaussian smearing of 0.1 eV and, where its faces differ, a dipole correction. A relaxation had that only if the slab has a gap and its two vacuum levels differ by over 1 eV. The closed cell has the same points in the plane, and its cut was opened by lengthening its third vector, with fewer points along that as it opens. All values are from plane waves to 600 eV and the PAW datasets Al and Sb_d_GW. Stresses were corrected for the basis's Pulay stress. Moments, parallel on each face, were tried on the atoms that lose bonds, in the rigid cut and in any low slab with a gap under 0.6 eV. A magnetic state is given if it's over 4 meV lower, so where moments are just setting in, a traction can be too high by a few per cent of the peak. PBEsol and r²SCAN+rVV10 repeated the key energies, and the traction at r²SCAN's peak, as single points on its structures, strained to their own lattices, but for r²SCAN+rVV10, which is on r²SCAN's. HSE06 repeated the relaxed work on the unstrained structures and 8 k-points, with r²SCAN's change to the finer mesh added. The other functionals had the starting moments of r²SCAN's magnetic states, and tried no others. Bader's charges are from critic2. Neighbours are listed out to 3.26 Å, or to 1.22 times the nearest one's distance if that is more, and gaps are those on the k-mesh. There is no spin–orbit coupling, zero-point motion or temperature.", "known_errors": "On the cases calculated so far, the main method missed its check against published measurements, most of them taken from abstracts or at second hand: Griffith's toughness was off by 31% (0.18 MPa√m) at the median of 37 measured planes of brittle crystals, and too low in 25, and the order was right in 92% of the pairs whose measurements differ by over 30%. The plane of lowest toughness was one that is seen to cleave most readily in 36 of 47 crystals. In a sample of planes, a finer k-mesh or a thicker slab moved the work by under 1%, but by 3% where a face reconstructs deeply. Single points in a second code, our DFT code, on the same structures gave most works within 2%, and all within about 4%. With dispersion a slab still attracts its images: twice the vacuum raised such functionals' works by up to 0.013 J/m², which is 3% of a layered crystal's. A harder search of the wider cells was then added wherever a wider form competes, except in metallic elements, but such a plane may have a still lower one. The traction is that of the cut of the lowest rigid work, and on the learned potential another cut's peak is over 10% lower in 4% of planes.", "rigid_work_of_separation_J_per_m2": {"r2SCAN": 2.15, "PBEsol": 2.09, "r2SCAN+rVV10": 2.36}, "relaxed_work_of_separation_J_per_m2": {"r2SCAN": 1.304, "PBEsol": 1.267, "r2SCAN+rVV10": 1.523, "HSE06": 1.252}, "agreement_on_the_lowest_work": "The methods span 0.271 J/m², or 20% of their mean size.", "peak_traction_GPa": {"r2SCAN": 13.0, "PBEsol": 12.6, "r2SCAN+rVV10": 13.4}, "agreement_on_the_traction": "The methods span 0.8 GPa, or 6% of their mean size.", "opening_at_the_peak_r2SCAN_ang": 0.7, "Griffith_toughness_r2SCAN_MPa_sqrt_m": [0.327, 0.35], "stiffness_along_the_normal_r2SCAN_GPa": 105, "cut": {"bonds_broken_in_the_cell": "2 Al–Sb of 2.67 Å", "outermost_atoms": "1 Al + 1 Sb on both faces", "gap_between_its_atomic_planes_ang": 2.18, "bonds_broken_per_nm2": 7.4, "rigid_work_per_broken_bond_r2SCAN_eV": 1.81}, "perfect_crystal_r2SCAN": {"space_group": "F-43m (216)", "conventional_cell_to_which_the_indices_refer": {"a_ang": 6.176}, "gap_eV": 1.5, "atoms": [{"element": "Al", "neighbours_ang": "4 Sb at 2.674", "bader_charge_e": 1.74}, {"element": "Sb", "neighbours_ang": "4 Al at 2.674", "bader_charge_e": -1.74}]}, "rigid_opening_r2SCAN": {"columns": ["opening_ang", "energy_J_per_m2", "traction_GPa", "gap_eV"], "rows": ["0 | 0.0 | 0.0 | 1.52", "0.15 | 0.048 | 5.89 | 1.5", "0.3 | 0.167 | 9.68 | 1.46", "0.45 | 0.33 | 11.9 | 1.41", "0.6 | 0.517 | 12.8 | 1.36", "0.7 | 0.646 | 13.0 | 1.32", "0.8 | 0.776 | 12.9 | 1.27", "1.05 | 1.085 | 11.7 | 1.1", "1.4 | 1.449 | 8.99 | 0.87", "1.9 | 1.799 | 5.11 | 0.64", "2.6 | 2.026 | 1.84 | 0.51", "3.6 | 2.122 | 0.4 | 0.48", "apart | 2.152 | – | 0.48"]}, "starts_on_the_coarser_mesh_r2SCAN": [{"start": "the rigid cut", "work_J_per_m2": 1.3, "ended": "as the one given"}, {"start": "a shake of the best", "work_J_per_m2": 1.3}], "relaxed_slab_r2SCAN": {"slab_gap_eV": 0.94, "ionisation_energy_of_the_highest_filled_level_which_may_be_a_surface_state_eV": 5.08, "outermost_atoms_of_either_face": [{"element": "Sb", "depth_ang": 0.0, "moved_outwards_ang": 0.25, "moved_sideways_ang": 0.19, "neighbours_ang": "2 Al at 2.645, 1 Al at 2.687", "bader_charge_e": -1.5}, {"element": "Al", "depth_ang": 0.79, "moved_outwards_ang": -0.54, "moved_sideways_ang": 0.47, "neighbours_ang": "3 Sb at 2.642", "bader_charge_e": 1.56}, {"element": "Al", "depth_ang": 2.34, "moved_outwards_ang": 0.09, "moved_sideways_ang": 0.04, "neighbours_ang": "3 Sb at 2.683, 1 Sb at 2.700", "bader_charge_e": 1.7}, {"element": "Sb", "depth_ang": 2.46, "moved_outwards_ang": -0.03, "moved_sideways_ang": 0.03, "neighbours_ang": "1 Al at 2.637, 3 Al at 2.683", "bader_charge_e": -1.74}], "structure": {"cell_ang": [[4.367, 0.0, 0.0], [0.0, 6.176, 0.0], [0.0, 0.0, 30.0]], "atoms_ang": ["Al 2.183 3.560 6.793", "Sb 0.000 -1.351 6.000", "Al 4.367 6.141 8.342", "Sb 2.183 1.516 8.460", "Al 6.550 9.273 10.633", "Sb 4.367 4.652 10.594", "Al 8.734 12.351 12.800", "Sb 6.550 7.720 12.800", "Al 10.917 15.439 14.984", "Sb 8.734 10.807 14.984", "Al 13.101 18.527 17.167", "Sb 10.917 13.895 17.167", "Al 15.284 21.624 19.334", "Sb 13.101 17.003 19.373", "Al 17.467 24.668 21.625", "Sb 15.284 20.043 21.508", "Al 19.651 28.263 23.174", "Sb 17.467 23.352 23.968"]}}, "run_times": ["r²SCAN relaxation of the crystal, in VASP (2 atoms): 251 s on 16 vCPUs (AMD EPYC).", "a search of cuts and their faces on the learned potential PET-MAD (18 atoms): 96 s on 16 vCPUs (AMD EPYC).", "r²SCAN relaxation of a slab, in VASP (18 atoms): 1,441 s on 16 vCPUs (Intel Xeon).", "r²SCAN relaxation of a slab, from a shake, in VASP (18 atoms): 773 s on 16 vCPUs (AMD EPYC).", "r²SCAN single point of the closed cell, in VASP, 2 runs (18 atoms): 155 to 592 s each on 16 vCPUs (AMD EPYC).", "r²SCAN single point of a slab, in VASP, 3 runs (18 atoms): 309 to 1,208 s each on 16 vCPUs (AMD EPYC, Intel Xeon).", "r²SCAN single point of a partly opened cut, in VASP, 11 runs (18 atoms): 540 to 951 s each on 16 vCPUs (AMD EPYC, Intel Xeon).", "PBEsol relaxation of the crystal, in VASP (2 atoms): 19 s on 16 vCPUs (AMD EPYC).", "PBEsol single point of the closed cell, in VASP (18 atoms): 235 s on 16 vCPUs (Intel Xeon).", "PBEsol single point of a slab, in VASP, 2 runs (18 atoms): 295 to 374 s each on 16 vCPUs (AMD EPYC, Intel Xeon).", "PBEsol single point of a partly opened cut, in VASP (18 atoms): 257 s on 16 vCPUs (AMD EPYC).", "r²SCAN+rVV10 single point of the closed cell, in VASP (18 atoms): 515 s on 16 vCPUs (AMD EPYC).", "r²SCAN+rVV10 single point of a slab, in VASP, 2 runs (18 atoms): 504 to 857 s each on 16 vCPUs (AMD EPYC).", "r²SCAN+rVV10 single point of a partly opened cut, in VASP (18 atoms): 977 s on 16 vCPUs (Intel Xeon).", "HSE06 single point of the closed cell, in VASP (18 atoms): 2,758 s on 32 vCPUs (AMD EPYC).", "HSE06 single point of a slab, in VASP (18 atoms): 3,020 s on 32 vCPUs (AMD EPYC).", "a search of faces in a wider cell on the learned potential PET-MAD, 4 runs (36 to 72 atoms): 671 to 2,828 s each on 16 vCPUs (AMD EPYC, Intel Xeon).", "r²SCAN phonons and stiffness of the unstrained crystal, in VASP (32 atoms): 3,959 s on 32 vCPUs (Intel Xeon)."]}